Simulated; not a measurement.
{"series": "Si at the Σ11 (113)[1-10] symmetric tilt boundary of bcc metals", "what_changes": "the host", "about": "These values are gathered from the members' own records, and the series may have further members that aren't given here. A pair of members is compared in the methods that have both. The methods disagree on it if two put it in opposite orders, each by more than any stated margin, and it's otherwise too close to tell if one is within that margin. Signs are counted likewise. A percentage is null where the mean size is within the margin. Agreement between methods doesn't show that they're right.", "quantities": [{"quantity": "segregation energy, in eV: the guest's lowest form at the boundary less its lowest in the bulk, so negative where it's bound", "methods_and_checks": ["r²SCAN relaxations, from a learned potential's search, with the other methods as single points on those structures, scaled to their own lattices. They're at 0 K, with one guest in a small periodic cell. In our tests on 14 cases in metals, twice the area moved the lowest segregation energy by 0.04 eV on average (6% of the mean size, and at most 0.20 eV), and the change in the work of separation by 0.05 eV on average (5% of the mean size, and at most 0.39 eV). Harder searches on other potentials found a form over 0.05 eV lower, in the bulk or at the boundary, in none of 40 random cases, and on the faces in 1 of 40. This sort missed its lab check, of segregation energies in metals. Differences between guests' enthalpies in one metal were off by 0.43 eV, or 139% of their measured size. The median of three of our higher-energy boundaries stood for a polycrystal. Ours is the lowest site's energy at 0 K, while a measurement is made hot, and averages over many sites."], "members": [{"member": "Mo", "r²SCAN": -1.39, "PBEsol": -1.25, "RPBE": -1.26}, {"member": "W", "r²SCAN": -1.91, "PBEsol": -1.71, "RPBE": -1.71}], "agreement": {"margin": 0.05, "all methods": {"on_each_member's_sign": {"agree": 2, "disagree": 0}, "on_each_pair's_order": {"agree": 1, "disagree": 0}}, "PBEsol against r²SCAN": {"on_each_member's_sign": {"agree": 2, "disagree": 0}, "on_each_pair's_order": {"agree": 1, "disagree": 0}, "mean_difference": 0.17, "mean_absolute_difference_as_percent_of_the_mean_size": 10.3, "mean_absolute_difference_in_changes_between_members_as_percent_of_their_mean_size": 11.5}, "RPBE against r²SCAN": {"on_each_member's_sign": {"agree": 2, "disagree": 0}, "on_each_pair's_order": {"agree": 1, "disagree": 0}, "mean_difference": 0.165, "mean_absolute_difference_as_percent_of_the_mean_size": 10.0, "mean_absolute_difference_in_changes_between_members_as_percent_of_their_mean_size": 13.5}}}, {"quantity": "change in the ideal work of separation, in eV for each guest, when the boundary is parted into two free faces, with the guest in its lowest form on or just under either face", "methods_and_checks": ["r²SCAN relaxations, from a learned potential's search, with the other methods as single points on those structures, scaled to their own lattices. They're at 0 K, with one guest in a small periodic cell. In our tests on 14 cases in metals, twice the area moved the lowest segregation energy by 0.04 eV on average (6% of the mean size, and at most 0.20 eV), and the change in the work of separation by 0.05 eV on average (5% of the mean size, and at most 0.39 eV). Harder searches on other potentials found a form over 0.05 eV lower, in the bulk or at the boundary, in none of 40 random cases, and on the faces in 1 of 40. This sort passed its lab check, of the sign of a guest's effect on cohesion in metals. Most of those measurements are loose, and the size of the change is unchecked."], "members": [{"member": "Mo", "r²SCAN": -0.28, "PBEsol": -0.26, "RPBE": -0.25}, {"member": "W", "r²SCAN": -0.9, "PBEsol": -0.8, "RPBE": -0.83}], "agreement": {"margin": 0.05, "all methods": {"on_each_member's_sign": {"agree": 2, "disagree": 0}, "on_each_pair's_order": {"agree": 1, "disagree": 0}}, "PBEsol against r²SCAN": {"on_each_member's_sign": {"agree": 2, "disagree": 0}, "on_each_pair's_order": {"agree": 1, "disagree": 0}, "mean_difference": 0.06, "mean_absolute_difference_as_percent_of_the_mean_size": 10.2, "mean_absolute_difference_in_changes_between_members_as_percent_of_their_mean_size": 12.9}, "RPBE against r²SCAN": {"on_each_member's_sign": {"agree": 2, "disagree": 0}, "on_each_pair's_order": {"agree": 1, "disagree": 0}, "mean_difference": 0.05, "mean_absolute_difference_as_percent_of_the_mean_size": 8.5, "mean_absolute_difference_in_changes_between_members_as_percent_of_their_mean_size": 6.5}}}]}